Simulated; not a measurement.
{"series": "Pairs of a vacancy of O with a defect on a site of Al in θ-Al2O3, at the charge 0", "what_changes": "the partner", "about": "These values are gathered from the members' own records, and the series may have further members that aren't given here. A pair of members is compared in the methods that have both. The methods disagree on it if two put it in opposite orders, each by more than any stated margin, and it's otherwise too close to tell if one is within that margin. Signs are counted likewise. A percentage is null where the mean size is within the margin. Agreement between methods doesn't show that they're right.", "quantities": [{"quantity": "the relaxation volume, in Å³", "methods_and_checks": ["Plane-wave PAW DFT, from supercells' stresses, with each method on its own lattice. Against measurements, and as a share of their mean size, HSE06 missed the volumes of 12 dopants in Si, Ge, GaAs and diamond by 20% on average, the pressure shifts of 16 levels in Si, Ge, GaAs and InP by 19%, and the traceless dipoles of 6 defects in Si and diamond by 26%, with every clear sign right. Most of those levels' shifts are largely the band's own. No other host was checked, and so no oxide or nitride."], "members": [{"member": "Ga on a site of Al", "HSE06": -0.1, "DD-r²SCAN": -0.2, "r²SCAN": -0.2}, {"member": "Hf on a site of Al", "HSE06": 6.7, "DD-r²SCAN": 6.7, "r²SCAN": 6.5}, {"member": "Si on a site of Al", "HSE06": -2.7, "DD-r²SCAN": -2.7, "r²SCAN": -2.7}, {"member": "a vacancy of Al", "HSE06": -3.3, "DD-r²SCAN": -3.4, "r²SCAN": -3.7}], "agreement": {"margin": 0.7, "all methods": {"on_each_member's_sign": {"agree": 3, "disagree": 0, "too_close_to_tell": 1}, "on_each_pair's_order": {"agree": 5, "disagree": 0, "too_close_to_tell": 1}}, "DD-r²SCAN against HSE06": {"on_each_member's_sign": {"agree": 3, "disagree": 0, "too_close_to_tell": 1}, "on_each_pair's_order": {"agree": 5, "disagree": 0, "too_close_to_tell": 1}, "mean_difference": -0.05, "mean_absolute_difference_as_percent_of_the_mean_size": 1.6, "mean_absolute_difference_in_changes_between_members_as_percent_of_their_mean_size": 1.2}, "r²SCAN against HSE06": {"on_each_member's_sign": {"agree": 3, "disagree": 0, "too_close_to_tell": 1}, "on_each_pair's_order": {"agree": 5, "disagree": 0, "too_close_to_tell": 1}, "mean_difference": -0.175, "mean_absolute_difference_as_percent_of_the_mean_size": 5.5, "mean_absolute_difference_in_changes_between_members_as_percent_of_their_mean_size": 4.0}}}]}